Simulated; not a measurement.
{"formula": "Rb3Co2H9", "space_group": "P6_3/mmc", "property": "orbital make-up of the electronic states", "method": {"name": "r²SCAN, with Löwdin's projections of the states", "program": "our DFT code", "known_error": "In our tests on 61 crystals, our DFT code and VASP agreed within 0.05 eV on a centre and 1 point on a share nine times in ten, but another choice of orbitals often changes a share by 10 to 60% of itself, and typically moves a centre by 0.1 eV, or by 0.3 for an early metal's d and 0.7 for a metal's p."}, "notes": ["Our DFT code projects the states on free atoms' orbitals, made orthogonal by Löwdin's method, and our own script averages over energy, so counts and shares are approximate.", "A shell's centre is the mean energy of the middle 80% of its filled states, over all its element's atoms, and its marks are the means around their 10% and 90% points. Its count includes its share of the bonds, so a formally empty shell has one too.", "Energies are from the valence-band top, and states are counted down to −12 eV, or −17 for Rb 4p. A shell may have gaps between its marks, so its centre is a mean and needn't be a level. Weight in a distant band can pull a mark far out, and the centre too.", "The shares of the highest filled and the lowest empty state are means over any states that are degenerate with them. Those within 0.3 eV can differ, since a flatter band nearby can outweigh that state.", "The rest of the states lies in shells that aren't named, such as most elements' outer s, or in no orbital, as between the atoms. Most metals' empty p shells aren't projected on, so their neighbours' counts and shares take in part of that weight.", "These states are calculated without spin–orbit coupling, which would split Rb 4p.", "The remaining notes are on the crystal's structure and ground state.", "The gap in r²SCAN is typically 20 to 30% too narrow, by our tests."], "structure": {"cell": {"a": 5.845, "c": 14.08}, "sites": [["Rb", "2b", 0, 0, 0.25], ["Rb", "4f", "1/3", "2/3", 0.0847], ["Co", "4f", "1/3", "2/3", 0.6712], ["H", "6h", 0.5418, 0.0836, 0.25], ["H", "12k", 0.2175, 0.435, 0.605]], "relaxed_in": "r²SCAN", "starting_structure": "a guess, made by putting other elements into a known structure and scaling its cell"}, "values": {"filled_shells": {"Rb 4p": {"electrons_per_atom": 6.0, "centre_eV": -10.78, "lower_mark_eV": -11.0, "upper_mark_eV": -10.6}, "Co 3d": {"electrons_per_atom": 7.9, "centre_eV": -1.07, "lower_mark_eV": -3.6, "upper_mark_eV": -0.1}, "H 1s": {"electrons_per_atom": 1.3, "centre_eV": -2.99, "lower_mark_eV": -5.5, "upper_mark_eV": -2.0}}, "shares_within_0.3_eV_of_the_valence_band_top_percent": {"Co 3d": 98, "the rest": 2}, "shares_within_0.3_eV_of_the_conduction_band_bottom_percent": {"Co 3d": 52, "H 1s": 28, "the rest": 20}, "shares_of_the_highest_filled_state_percent": {"Co 3d": 97, "the rest": 3}, "shares_of_the_lowest_empty_state_percent": {"Co 3d": 53, "H 1s": 23, "the rest": 24}}, "ground_state": {"method": "r²SCAN", "program": "our DFT code", "energy_above_hull_meV_per_atom": 0, "magnetic_order": "none"}, "notes_on_the_results": {"notes": ["The highest energy at which Rb 4p holds most of the states is −10.53 eV, and the next band begins 3.65 eV above that."]}, "run_times": {"this_property": ["Our DFT code, r²SCAN single point with density of states (28 atoms, 75 k-points, 484-point k-mesh for the density of states): 36 s on 16 vCPUs (Intel Xeon)."]}}